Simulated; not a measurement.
{"series": "Diffusion of P in place of Co, with one Co vacancy, along grain boundaries of CoAl (CsCl type)", "what_changes": "the boundary", "about": "These values are gathered from the members' own records, and the series may have further members that aren't given here. A pair of members is compared in the methods that have both. The methods disagree on it if two put it in opposite orders, each by more than any stated margin, and it's otherwise too close to tell if one is within that margin. Signs are counted likewise. A percentage is null where the mean size is within the margin. Agreement between methods doesn't show that they're right.", "quantities": [{"quantity": "migration barrier in the easiest direction, in eV", "methods_and_checks": ["Each migration barrier counts from the lowest state in its own cell, so a boundary that binds the mover can have a higher one than the crystal and still carry more. A migration barrier leaves out the cost of forming the defect. Antisites weren't sought beside a guest, while one of the host's own defects stands for any small group that was found with that atom less or more. Too few measurements could be compared to pass or fail our migration barriers in conducting compounds. The mean error of r²SCAN was 1.56 eV for 3 loosely measured activation energies of guests in films of TiN (205% of their size, with all of ours too high). Such measurements disagree widely, and a film may have open gaps between its grains."], "members": [{"member": "Σ3 (112)[1-10] symmetric tilt boundary"}, {"member": "Σ5 (310)[001] symmetric tilt boundary"}, {"member": "Σ9 (221)[1-10] symmetric tilt boundary"}]}, {"quantity": "segregation energy of the lowest state, in eV (negative where it's bound)", "methods_and_checks": ["Each migration barrier counts from the lowest state in its own cell, so a boundary that binds the mover can have a higher one than the crystal and still carry more. A migration barrier leaves out the cost of forming the defect. Antisites weren't sought beside a guest, while one of the host's own defects stands for any small group that was found with that atom less or more. Too few measurements could be compared to pass or fail our migration barriers in conducting compounds. The mean error of r²SCAN was 1.56 eV for 3 loosely measured activation energies of guests in films of TiN (205% of their size, with all of ours too high). Such measurements disagree widely, and a film may have open gaps between its grains. "], "members": [{"member": "Σ3 (112)[1-10] symmetric tilt boundary"}, {"member": "Σ5 (310)[001] symmetric tilt boundary"}, {"member": "Σ9 (221)[1-10] symmetric tilt boundary"}]}, {"quantity": "migration barrier in the easiest direction less the perfect crystal's, in eV", "methods_and_checks": ["Each migration barrier counts from the lowest state in its own cell, so a boundary that binds the mover can have a higher one than the crystal and still carry more. A migration barrier leaves out the cost of forming the defect. Antisites weren't sought beside a guest, while one of the host's own defects stands for any small group that was found with that atom less or more. Too few measurements could be compared to pass or fail our migration barriers in conducting compounds. The mean error of r²SCAN was 1.56 eV for 3 loosely measured activation energies of guests in films of TiN (205% of their size, with all of ours too high). Such measurements disagree widely, and a film may have open gaps between its grains."], "members": [{"member": "Σ3 (112)[1-10] symmetric tilt boundary"}, {"member": "Σ5 (310)[001] symmetric tilt boundary"}, {"member": "Σ9 (221)[1-10] symmetric tilt boundary"}]}, {"quantity": "activation energy of that mover's dilute flux in the easiest direction less the perfect crystal's, in eV (with the segregation energy counted)", "methods_and_checks": ["Each migration barrier counts from the lowest state in its own cell, so a boundary that binds the mover can have a higher one than the crystal and still carry more. A migration barrier leaves out the cost of forming the defect. Antisites weren't sought beside a guest, while one of the host's own defects stands for any small group that was found with that atom less or more. Too few measurements could be compared to pass or fail our migration barriers in conducting compounds. The mean error of r²SCAN was 1.56 eV for 3 loosely measured activation energies of guests in films of TiN (205% of their size, with all of ours too high). Such measurements disagree widely, and a film may have open gaps between its grains. "], "members": [{"member": "Σ3 (112)[1-10] symmetric tilt boundary"}, {"member": "Σ5 (310)[001] symmetric tilt boundary"}, {"member": "Σ9 (221)[1-10] symmetric tilt boundary"}]}]}